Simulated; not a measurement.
{"reaction": "NiCp(NO) + HI → NiI(NO) + CpH", "what": "Protolysis in the gas: the I of HI takes the place of Cp on Ni, and that leaves with its H.", "abbreviations": {"CpH": "cyclopentadiene, C5H6", "Cp": "cyclopentadienyl, C5H5"}, "about": "One reaction of two uncharged molecules in the gas. The first is a precursor for atomic layer or chemical vapour deposition, a fragment of one or the product of its earlier exchanges, and the other a co-reactant, etchant, by-product or radical that it may meet. Such reactions run where doses overlap, and are only analogues of those on a surface. The reaction was listed by rule, so the same pair may react faster in another way, and its molecules may never have been made. Each is taken as a monomer, though some, such as BH3 and many of Al's, dimerise. Formulas show which atoms are joined, and no multiple bonds.", "method": {"program": "PySCF 2.15.1, in Gaussian basis sets with density fitting. Elements beyond Kr have scalar-relativistic core potentials, and lighter ones no relativity.", "search": "The learned potential OrbMol-v2 searched each molecule's shapes, conformers and spins. It sought the path from random guesses with the bonds half made, and by drawing the free molecules together, and followed each saddle down on both sides. Isomers of one complex are taken to interconvert freely.", "structures": "The lowest few forms of each molecule and the lowest path's saddles were relaxed in ωB97X-D3(BJ), in def2-TZVP with def2-SVP on C and H. So were that path's intermediates, and the reactants' complex and the deepest one where the potential binds them by over 34 kJ/mol, in one whole spin. That functional also gave the harmonic vibrations (by finite differences), the dipoles, the Mayer bond orders and the Hirshfeld charges, whose free atoms are spherical, spin-restricted Hartree–Fock ones.", "energies": "Single points on those structures in def2-TZVPD, with no counterpoise correction. ωB97M-V is the main method, and each molecule has the spin that is lowest in it. Open shells are unrestricted, and so is a singlet saddle, pair's complex or molecule with a partly filled d shell, where ωB97X-D3(BJ) finds that lower. Those states were tested for stability only in that functional, from which the others start. The d⁰ molecules of Cr, Ru and Os were tested too, unless a doubt says otherwise, but are taken as open shells only where all four functionals prefer that by 8 kJ/mol or more, since exact exchange favours it. Other singlet molecules are restricted and untested. r²SCAN has no exact exchange, and usually puts barriers too low. Spin–orbit coupling is left out, but for the levels of free O, OH and halogen atoms, which are from separate first-order PBE0 runs in our DFT code.", "thermal_terms": "Ideal gases at 1 bar, of rigid rotors with unscaled harmonic vibrations, each in one conformer. The entropy of modes under about 100 cm⁻¹ is damped by Grimme's formula. All the methods share these terms.", "rates": "Transition-state theory from the free reactants over each saddle, with Eckart's tunnelling. That is in series with their meeting, as hard spheres 5 Å across, and with the products' parting, by detailed balance with such a meeting (or for a single product, with its falling apart at kT/h). They're forward rates, in the limit of high pressure, with any complex in a steady state. An error of 10 kJ/mol changes one eightfold at 300 °C. The shared entropies' error can be tenfold too, and isn't in the spread."}, "known_errors": ["Against measurements on small molecules, ωB97M-V missed three of our five marks. Its reaction enthalpies are off by 7 kJ/mol on average (8%) in 27 cases with no transition metal, which passed, and by 20 (24%) in 14 with one, which missed. Its 16 rates of abstraction are off threefold on average, which passed. Its 12 other rates are off twentyfold, and their changes between like cases by 106%, which missed. The worst are its only two of transition metals: Ti(NMe2)4 with NH3 is ten million times too slow, for no known reason, and Fe(CO)4 with H2, which changes spin, 20,000 times too fast. Its 20 activation energies are off by 7 kJ/mol (42%), which missed. In that order CCSD(T), which lacks that Ti case, is off by 6%, 16%, elevenfold, eightfold and 21%. Four more cases have no calculated rate. Nearly all the rates are of silanes and germanes, and none is of Mo, W, Ru, Rh or Ir, nor of an exchange between centres, a silylation, an addition to an oxo or a transfer of O.", "In 47 random cases with a rate, most of them small, a separate search from other random starts gave one over ten times higher in 1 (2%), by 300,000 times, and over ten times lower in 2.", "DFT refines only the potential's lowest saddle for a stage, unless that fails. "], "molecules": {"NiCp(NO)": {"spin": "singlet", "reacting_bonds": ["Ni–C 2.14 Å, order 0.35; summed over that group's 5 donor atoms, 1.74"], "charges_e": ["Ni +0.17"], "dipole_D": 1.14, "symmetry_number": 5}, "HI": {"spin": "singlet", "reacting_bonds": ["H–I 1.61 Å, order 0.99"], "dipole_D": 0.51, "symmetry_number": 1}, "NiI(NO)": {"spin": "singlet", "reacting_bonds": ["Ni–I 2.38 Å, order 1.16"], "charges_e": ["Ni +0.19"], "dipole_D": 3.15, "symmetry_number": 1}, "CpH": {"spin": "singlet", "reacting_bonds": ["H–C 1.11 Å, order 0.92"], "dipole_D": 0.49, "symmetry_number": 2}}, "reaction_enthalpy_at_298_K_kJ_mol": {"ωB97M-V": 22.0, "PW6B95-D3(BJ)": 26.7, "PBE0-D3(BJ)": 20.4, "r²SCAN-D4": 47.5, "range": "27.1 kJ/mol, 93% of their mean size", "signs": "agree"}, "of_which_zero_point_kJ_mol": 9.4, "reaction_entropy_at_298_K_J_mol_K": 35.2, "ωB97M-V_reaction_free_energy_at_1_bar_kJ_mol": {"100 °C": 9.0, "200 °C": 5.8, "300 °C": 2.7, "400 °C": -0.2}, "paths": [{"whole_spin": "singlet", "tries": 152, "path": "The lowest found. A lower one may exist.", "stages": [{"saddle_between": "the reactants' complex and the products' complex, by descents in DFT", "imaginary_mode_cm-1": "614i", "enthalpy_over_the_free_reactants_at_298_K_kJ_mol": {"ωB97M-V": 81.1, "PW6B95-D3(BJ)": 71.9, "PBE0-D3(BJ)": 58.2, "r²SCAN-D4": 78.0, "range": "22.9 kJ/mol, 32% of their mean size", "signs": "agree"}, "of_which_zero_point_kJ_mol": -7.5, "entropy_at_298_K_J_mol_K": -112.3, "parting": ["Ni–C 2.14 Å, order 0.36; summed over that group's 5 donor atoms, 1.09", "H–I 1.77 Å, order 0.65"], "forming": ["Ni–I 2.69 Å, order 0.42", "H–C 1.65 Å, order 0.24"], "charge_on_the_first_reactants_atoms_e": -0.01, "spin_on_them": 0.02, "structure_Å": "Ni 0.00 0.00 0.00; C 0.90 1.97 -1.31; H 1.96 2.09 -1.54; C -0.13 1.64 -2.26; H -0.02 1.64 -3.35; C -1.37 1.60 -1.55; H -2.35 1.37 -1.99; C -1.11 1.85 -0.19; H -1.87 1.95 0.59; C 0.31 2.11 -0.05; H 0.81 2.44 0.86; N -0.33 -0.90 1.45; O -1.04 -0.87 2.37; I 0.52 -1.70 -2.02; H 0.16 0.01 -2.30"}], "lowest_complexes_found": [{"what": "the products' complex", "enthalpy_over_the_free_reactants_at_298_K_kJ_mol": {"ωB97M-V": -37.1, "PW6B95-D3(BJ)": -26.5, "PBE0-D3(BJ)": -39.1, "r²SCAN-D4": -23.7, "range": "15.4 kJ/mol, 49% of their mean size", "signs": "agree"}, "entropy_at_298_K_J_mol_K": -104.9, "parting": ["Ni–C 2.09 Å, order 0.45; summed over that group's 5 donor atoms, 1.02", "H–I 3.24 Å, order 0.00"], "forming": ["Ni–I 2.45 Å, order 0.88", "H–C 1.10 Å, order 0.91"], "charge_on_the_first_reactants_atoms_e": 0.27, "spin_on_them": 0.04}]}], "rates": {"°C": [100, 200, 300, 400], "log10_rate_constant_cm3_per_molecule_and_s": {"ωB97M-V": [-23.6, -21.1, -19.5, -18.3], "PW6B95-D3(BJ)": [-22.3, -20.1, -18.6, -17.6], "PBE0-D3(BJ)": [-20.4, -18.6, -17.4, -16.5], "r²SCAN-D4": [-23.2, -20.8, -19.2, -18.1], "range": [3.2, 2.5, 2.1, 1.8]}, "ωB97M-V_log10_chance_per_collision": [-14.0, -11.6, -10.0, -8.8], "ωB97M-V_limited_at_300_°C_by": "a saddle", "ωB97M-V_tunnelling_factor_at_the_highest_saddle": [1.3, 1.2, 1.1, 1.1]}, "doubts": ["Some of these results are doubtful; see the notes after them."], "notes_on_the_results": {"doubts": ["NiCp(NO) mixes spins (⟨S²⟩ is 0.83 in ωB97M-V, for 0), so one determinant describes it poorly, and nothing was projected out.", "NiI(NO) mixes spins (⟨S²⟩ is 0.89 in ωB97M-V, for 0), so one determinant describes it poorly, and nothing was projected out.", "The singlet saddle mixes spins (⟨S²⟩ is 0.92 in ωB97M-V, for 0), so one determinant describes it poorly, and nothing was projected out.", "A complex mixes spins (⟨S²⟩ is 0.74 in ωB97M-V, for 0), so one determinant describes it poorly, and nothing was projected out."]}, "run_times": ["search over shapes, conformers and spins, with the learned potential OrbMol-v2, 4 runs (2 to 13 atoms): 7 to 45 s each on 4 vCPUs (AMD EPYC, Intel Xeon).", "ωB97X-D3(BJ) relaxations and vibrations, and single points in four functionals, in PySCF (13 atoms): 882 s on 8 vCPUs (AMD EPYC).", "ωB97X-D3(BJ) relaxations and vibrations, and single points in four functionals, in PySCF, 2 runs (2 to 11 atoms): 11 to 154 s each on 4 vCPUs (AMD EPYC).", "ωB97X-D3(BJ) relaxations and vibrations, and single points in four functionals, in PySCF (4 atoms): 420 s on 16 vCPUs (Intel Xeon).", "search for a reaction's path, with the learned potential OrbMol-v2, 2 runs (15 atoms): 360 to 399 s each on 16 vCPUs (AMD EPYC, Intel Xeon).", "ωB97X-D3(BJ) saddle search and vibrations, and single points in four functionals, in PySCF (15 atoms): 6,412 s on 8 vCPUs (AMD EPYC).", "ωB97X-D3(BJ) relaxation of a complex, its vibrations, and single points in four functionals, in PySCF (15 atoms): 4,348 s on 8 vCPUs (Intel Xeon)."]}